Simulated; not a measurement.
{"material": "P-3m1 CaMg₂As₂(10-11) on I4/mmm Bi₂O₂Te(103)", "family": "junctions of semiconductors and insulators", "design": {"substrate": "Bi2O2Te", "film": "CaMg2As2", "fit": 1}, "method": "One abrupt interface between two stoichiometric slabs in vacuum, at 0 K, with the film strained to the substrate. Indices are on the axes of each space group's standard setting. Each crystal was relaxed beforehand in r²SCAN+rVV10 in VASP. The learned potential PET-MAD ranked its faces and endings, and with D3 chose the arrangement, and but for magnetic metals and some other magnets set the film's thinning and inner displacements and each slab's far face, which DFT holds as they are. r²SCAN+rVV10 in our DFT code (PAW, 480 eV, dipole correction) relaxed up to 6 Å on each side of the interface, and the same atoms of each slab alone, for up to three pairs of endings. The values are those of the pair with the highest work of separation less the cost of its two cuts, which is the potential's less what the bare slabs gain in DFT. Band edges are those of the unstrained bulk crystals in HSE06, plus any spin–orbit shift, lined up by the atoms' potentials in each slab's middle, and followed to the interface along any field there. The spin–orbit shifts of Bi₂O₂Te are HSE06's own, on that build. They're how far the whole zone's edges move, against the mean potential, when the coupling is turned on. The spin–orbit shifts of CaMg₂As₂ are from r²SCAN in VASP.", "check_against_measurements": {"summary": "The valence offsets were compared with published measurements on 103 pairs, whatever face was measured, and the conduction offsets on 40, many of them derived from measured gaps. They were 0.91 and 0.93 eV off (root mean square). Half of the valence offsets were within 0.38 eV, but 19 missed by over 1 eV, and the worst by 3.9 eV. Sorted afterwards, those with a face that is said to be made neutral by a partly filled plane, or with a warning of a field, did no better than predicting no change, and those with a gap of over 6 eV were about 1.2 eV off. The work and the dipole are unchecked. About a fifth of the library was added after this comparison: most of its magnets, ordered alloys and semimetals, every crystal of over 24 atoms, and those with Pr, Nd or a noble gas.", "properties": {"valence offset": {"bar": "missed, with a mean error in a change of 0.92 eV, against a bar of 0.35 and 1.76 for predicting no change", "least_change_taken_as_resolved": "0.95 eV"}, "conduction offset": {"bar": "missed, with a mean error in a change of 0.70 eV, against a bar of 0.35 and 1.42 for predicting no change", "least_change_taken_as_resolved": "0.95 eV"}}}, "known_limit": "Our DFT code often warns that a k-mesh, which is shifted off Γ, lacks the crystal's symmetry. For 107 bulk crystals with that warning, the HSE06 gaps were within 0.1 eV of VASP's. Its effect on the slabs is untested.", "warnings": ["Nothing tests how far the two crystals would react in time, or whether this interface could be grown. Other faces, endings or oxygen contents can give very different values."], "caution": "Some of these results are doubtful; see the notes after them.", "substrate": {"formula": "Bi2O2Te", "space_group": "I4/mmm", "lattice_lengths_A": [3.98, 3.98, 12.696], "face": "(103)", "cells_in_the_ending": 1, "outer_planes_before_relaxing": "O, Bi₂Te at 0.7 Å, O at 1.4 Å, O at 2.9 Å", "on_the_relaxed_bare_face": "each element's outermost atom lies at a depth of 0.0 Å for O, 0.6 Å for Bi and 0.7 Å for Te", "hse06_gap_eV": 0.1, "r2scan_rvv10_gap_without_spin_orbit_coupling_eV": 0.18, "spin_orbit_coupling_included": true, "bare_ionisation_energy_eV": 4.73, "bare_electron_affinity_eV": 4.63}, "film": {"formula": "CaMg2As2", "space_group": "P-3m1", "lattice_lengths_A": [4.335, 4.335, 7.099], "face": "(10-11)", "cells_in_the_ending": 1, "outer_planes_before_relaxing": "Mg, CaAs at 0.9 Å, As at 1.3 Å, Mg at 2.0 Å", "on_the_relaxed_bare_face": "each element's outermost atom lies at a depth of 0.0 Å for Mg, 0.4 Å for As and 0.8 Å for Ca", "note": "The lattice lengths are the unstrained crystal's, and the bare levels the strained film's.", "hse06_gap_eV": 1.84, "r2scan_rvv10_gap_without_spin_orbit_coupling_eV": 1.64, "spin_orbit_coupling_included": true, "bare_ionisation_energy_eV": 3.94, "bare_electron_affinity_eV": 2.1}, "fit": "2 cells of CaMg₂As₂(10-11) on 2 of Bi₂O₂Te(103), with [2-1-1-3] along [010], in 69.4 Å² and 140 atoms; the film is strained by +4.2% and −4.4% in the plane and +0.1% along its normal", "values": {"valence_offset_eV": 0.17, "conduction_offset_eV": 1.92, "work_of_separation_J_per_m2": 1.11, "shortest_distance_across_A": 1.94, "interface_dipole_eV": -0.62, "alignment": "a broken gap (type III), with the lower conduction edge in Bi₂O₂Te and the higher valence edge in CaMg₂As₂"}, "standard_errors": {}, "definitions": {"valence_offset_eV": "The film's valence edge less the substrate's.", "conduction_offset_eV": "The film's conduction edge less the substrate's.", "work_of_separation_J_per_m2": "The energy to part the interface into two relaxed slabs, with the film still strained.", "shortest_distance_across_A": "The shortest distance between an atom of the substrate and one of the film.", "interface_dipole_eV": "How far joining raises the film's levels against the substrate's, from where a common vacuum level puts them."}, "search": ["the learned potential PET-MAD, with D3's dispersion, relaxed 32 placings, and has a work of separation of 1.12 J/m² for this one", "Bi₂O₂Te ends, before relaxing and in one cell of its face, in O, Bi₂Te at 0.7 Å, O at 1.4 Å, O at 2.9 Å", "CaMg₂As₂ ends, before relaxing and in one cell of its face, in Mg, CaAs at 0.9 Å, As at 1.3 Å, Mg at 2.0 Å"], "other_endings": [], "bonding": "shortest distance across 1.94 Å (Mg–O, the film's atom first); contacts within 1.17 times their covalent radii and 0.7 Å of both atoms' shortest: Mg–O 1.4 per nm² at 1.94 Å, Ca–O 1.4 per nm² at 2.33 Å, Mg–Te 1.4 per nm² at 2.81 Å, As–Bi 1.4 per nm² at 3.10 Å, Ca–Te 1.4 per nm² at 3.22 Å, Mg–Bi 1.4 per nm² at 3.29 Å", "structure": {"cell_A": [[-7.959, 0.0, 0.0], [-1.99, -8.714, 0.0], [0.0, 0.0, 56.0]], "symbols": "O Bi Te Bi O O Bi Te Bi O O Bi Te Bi O O Bi Te Bi O O Bi Te Bi O O Bi Te Bi O O Bi Te Bi O O Bi Te Bi O O Bi Te Bi O O Bi Te Bi O O Bi Te Bi O O Bi Te Bi O O Bi Te Bi O O Bi Te Bi O O Bi Te Bi O O Bi Te Bi O Mg As Ca As Mg Mg As Ca As Mg Mg As Ca As Mg Mg As Ca As Mg Mg As Ca As Mg Mg As Ca As Mg Mg As Ca As Mg Mg As Ca As Mg Mg As Ca As Mg Mg As Ca As Mg Mg As Ca As Mg Mg As Ca As Mg", "substrate_atoms": 80, "positions_from_the_learned_potential_A": [[-3.99, -2.11, 7.32], [-3.99, -4.29, 7.84], [-5.98, -6.99, 7.94], [-6.0, -1.26, 8.09], [-5.98, -3.43, 8.62], [-3.98, -4.68, 10.04], [-3.98, -6.98, 10.48], [-3.97, -1.05, 10.72], [-5.97, -3.88, 10.98], [-5.97, -6.05, 11.48], [-3.98, -7.47, 12.9], [-5.97, -1.02, 13.51], [-3.98, -3.8, 13.63], [-5.97, -6.58, 13.75], [-3.98, -0.12, 14.35], [-5.97, -1.48, 15.8], [-5.97, -3.74, 16.41], [-3.98, -6.52, 16.53], [-3.98, -0.59, 16.65], [-3.98, -2.85, 17.25], [-5.97, -4.21, 18.7], [-5.97, -6.47, 19.31], [-5.97, -0.54, 19.43], [-3.98, -3.32, 19.54], [-3.98, -5.57, 20.15], [-5.97, -6.94, 21.6], [-3.98, -0.48, 22.21], [-5.97, -3.26, 22.33], [-3.98, -6.04, 22.44], [-3.98, -8.3, 23.05], [-4.0, -0.95, 24.49], [-3.97, -3.19, 25.0], [-6.01, -5.97, 25.32], [-5.94, -0.01, 25.34], [-5.97, -2.3, 25.92], [-3.99, -3.64, 27.3], [-4.01, -5.84, 27.87], [-4.03, -0.02, 28.17], [-5.97, -2.56, 28.14], [-5.75, -4.82, 29.01], [-7.97, -2.11, 7.32], [-7.97, -4.29, 7.84], [-2.0, -6.99, 7.94], [-2.02, -1.26, 8.09], [-2.0, -3.43, 8.62], [-7.96, -4.68, 10.04], [-7.96, -6.98, 10.48], [-7.95, -1.05, 10.72], [-1.99, -3.88, 10.98], [-1.99, -6.05, 11.48], [-7.96, -7.47, 12.9], [-1.99, -1.02, 13.51], [-7.96, -3.8, 13.63], [-1.99, -6.58, 13.75], [-7.96, -0.12, 14.35], [-1.99, -1.48, 15.8], [-1.99, -3.74, 16.41], [-7.96, -6.52, 16.53], [-7.96, -0.59, 16.65], [-7.96, -2.85, 17.25], [-1.99, -4.21, 18.7], [-1.99, -6.47, 19.31], [-1.99, -0.54, 19.43], [-7.96, -3.32, 19.54], [-7.96, -5.57, 20.15], [-1.99, -6.94, 21.6], [-7.96, -0.48, 22.21], [-1.99, -3.26, 22.33], [-7.96, -6.04, 22.44], [-7.96, -8.3, 23.05], [-7.95, -0.96, 24.47], [-7.91, -3.25, 25.09], [-2.03, -6.0, 25.23], [-1.92, -0.08, 25.34], [-1.98, -2.35, 25.85], [-7.89, -3.69, 27.47], [-7.71, -5.8, 28.46], [-7.97, -0.06, 27.99], [-2.02, -2.83, 28.1], [-2.05, -5.02, 28.72], [-1.35, -3.11, 48.68], [-8.57, -5.6, 48.28], [-6.04, -4.08, 47.9], [-3.62, -2.48, 47.67], [-2.92, -4.97, 46.89], [-8.17, -5.8, 45.65], [-6.44, -3.94, 44.93], [-3.94, -2.38, 44.63], [-2.45, -5.17, 44.31], [-8.69, -3.31, 43.64], [-6.0, -4.11, 42.31], [-4.29, -2.24, 41.6], [-2.8, -5.03, 41.31], [-8.27, -3.47, 41.03], [-7.55, -5.97, 40.32], [-3.87, -2.41, 38.99], [-3.16, -4.9, 38.28], [-8.63, -3.33, 37.99], [-7.13, -6.13, 37.71], [-5.42, -4.26, 37.0], [-2.74, -5.06, 35.67], [-1.01, -3.22, 34.99], [-7.48, -6.0, 34.7], [-5.01, -4.43, 34.4], [-3.29, -2.56, 33.71], [-8.5, -3.34, 32.39], [-7.82, -5.92, 31.52], [-5.38, -4.38, 31.28], [-2.84, -2.69, 31.14], [-2.19, -5.22, 30.66], [-2.34, -7.46, 48.68], [-7.57, -1.24, 48.28], [-7.03, -8.43, 47.9], [-4.61, -6.84, 47.67], [-1.93, -0.61, 46.89], [-7.17, -1.44, 45.65], [-7.43, -8.3, 44.93], [-4.93, -6.73, 44.63], [-1.45, -0.81, 44.31], [-9.68, -7.67, 43.64], [-6.99, -8.46, 42.31], [-5.29, -6.6, 41.6], [-1.8, -0.68, 41.31], [-9.26, -7.83, 41.03], [-6.56, -1.61, 40.32], [-4.86, -6.76, 38.99], [-2.16, -0.54, 38.28], [-9.62, -7.69, 37.99], [-6.14, -1.77, 37.71], [-6.42, -8.62, 37.0], [-1.74, -0.7, 35.67], [-1.99, -7.56, 35.0], [-6.48, -1.66, 34.68], [-4.01, -0.06, 34.4], [-4.27, -6.91, 33.73], [-9.5, -7.78, 32.4], [-6.78, -1.57, 31.66], [-4.33, -0.01, 31.33], [-3.87, -7.08, 31.18], [-1.05, -0.77, 30.49]], "relaxed_positions_A": [[-3.99, -2.11, 7.32], [-3.99, -4.29, 7.84], [-5.98, -6.99, 7.94], [-6.0, -1.26, 8.09], [-5.98, -3.43, 8.62], [-3.98, -4.68, 10.04], [-3.98, -6.98, 10.48], [-3.97, -1.05, 10.72], [-5.97, -3.88, 10.98], [-5.97, -6.05, 11.48], [-3.98, -7.47, 12.9], [-5.97, -1.02, 13.51], [-3.98, -3.8, 13.63], [-5.97, -6.58, 13.75], [-3.98, -0.12, 14.35], [-5.97, -1.48, 15.8], [-5.97, -3.74, 16.41], [-3.98, -6.52, 16.53], [-3.98, -0.59, 16.65], [-3.98, -2.85, 17.25], [-5.97, -4.21, 18.7], [-5.97, -6.47, 19.31], [-5.97, -0.54, 19.43], [-3.98, -3.32, 19.54], [-3.98, -5.57, 20.15], [-5.97, -6.94, 21.6], [-3.98, -0.48, 22.21], [-5.97, -3.26, 22.33], [-3.98, -6.04, 22.44], [-3.98, -8.3, 23.05], [-4.0, -0.95, 24.49], [-3.98, -3.19, 25.04], [-6.0, -5.98, 25.33], [-5.94, -0.0, 25.33], [-5.97, -2.3, 25.95], [-3.98, -3.66, 27.32], [-4.04, -5.83, 27.94], [-3.99, -0.06, 28.14], [-6.0, -2.48, 28.2], [-5.76, -4.86, 29.04], [-7.97, -2.11, 7.32], [-7.97, -4.29, 7.84], [-2.0, -6.99, 7.94], [-2.02, -1.26, 8.09], [-2.0, -3.43, 8.62], [-7.96, -4.68, 10.04], [-7.96, -6.98, 10.48], [-7.95, -1.05, 10.72], [-1.99, -3.88, 10.98], [-1.99, -6.05, 11.48], [-7.96, -7.47, 12.9], [-1.99, -1.02, 13.51], [-7.96, -3.8, 13.63], [-1.99, -6.58, 13.75], [-7.96, -0.12, 14.35], [-1.99, -1.48, 15.8], [-1.99, -3.74, 16.41], [-7.96, -6.52, 16.53], [-7.96, -0.59, 16.65], [-7.96, -2.85, 17.25], [-1.99, -4.21, 18.7], [-1.99, -6.47, 19.31], [-1.99, -0.54, 19.43], [-7.96, -3.32, 19.54], [-7.96, -5.57, 20.15], [-1.99, -6.94, 21.6], [-7.96, -0.48, 22.21], [-1.99, -3.26, 22.33], [-7.96, -6.04, 22.44], [-7.96, -8.3, 23.05], [-7.95, -0.96, 24.48], [-7.92, -3.23, 25.12], [-2.02, -6.01, 25.23], [-1.92, -0.08, 25.33], [-1.98, -2.35, 25.85], [-7.9, -3.68, 27.52], [-7.73, -5.77, 28.44], [-7.95, -0.07, 28.0], [-2.05, -2.81, 28.12], [-2.04, -5.03, 28.75], [-1.34, -3.11, 48.7], [-8.56, -5.6, 48.3], [-6.03, -4.08, 47.92], [-3.61, -2.48, 47.69], [-2.92, -4.97, 46.92], [-8.16, -5.8, 45.67], [-6.43, -3.94, 44.95], [-3.93, -2.38, 44.65], [-2.44, -5.17, 44.33], [-8.68, -3.31, 43.67], [-5.99, -4.11, 42.33], [-4.28, -2.24, 41.62], [-2.79, -5.04, 41.34], [-8.26, -3.47, 41.06], [-7.55, -5.97, 40.34], [-3.86, -2.41, 39.01], [-3.15, -4.9, 38.3], [-8.62, -3.33, 38.02], [-7.13, -6.13, 37.74], [-5.42, -4.26, 37.02], [-2.73, -5.06, 35.69], [-1.01, -3.22, 34.99], [-7.47, -6.0, 34.71], [-5.0, -4.42, 34.42], [-3.29, -2.55, 33.73], [-8.5, -3.35, 32.39], [-7.84, -5.92, 31.54], [-5.39, -4.38, 31.29], [-2.84, -2.68, 31.14], [-2.2, -5.21, 30.67], [-2.33, -7.46, 48.7], [-7.56, -1.24, 48.3], [-7.03, -8.44, 47.92], [-4.61, -6.84, 47.69], [-1.92, -0.62, 46.92], [-7.17, -1.44, 45.67], [-7.42, -8.3, 44.95], [-4.92, -6.74, 44.65], [-1.44, -0.81, 44.33], [-9.67, -7.67, 43.67], [-6.99, -8.47, 42.33], [-5.28, -6.6, 41.62], [-1.79, -0.68, 41.34], [-9.26, -7.83, 41.06], [-6.55, -1.61, 40.34], [-4.86, -6.76, 39.01], [-2.16, -0.54, 38.3], [-9.61, -7.69, 38.02], [-6.13, -1.77, 37.74], [-6.41, -8.62, 37.02], [-1.73, -0.7, 35.69], [-1.99, -7.57, 35.0], [-6.48, -1.66, 34.69], [-4.0, -0.05, 34.42], [-4.27, -6.9, 33.73], [-9.52, -7.78, 32.4], [-6.78, -1.58, 31.62], [-4.34, 0.01, 31.34], [-3.88, -7.07, 31.17], [-1.07, -0.77, 30.5]], "largest_force_eV_per_A": 0.069}, "notes_on_the_results": {"warnings": ["Spin–orbit coupling may close or invert Bi₂O₂Te's gap, so its edges may be out by a few tenths of an eV.", "The gap is broken only by edges that were corrected afterwards, with no charge allowed to follow.", "The comparison with measurements had no search of the whole zone, and took every spin–orbit shift from r²SCAN, so it doesn't test how the edges of Bi₂O₂Te are found here."]}, "run_times": ["structure search with the learned potential PET-MAD and D3 (140 atoms): 214 s on 16 vCPUs (Intel Xeon).", "r²SCAN+rVV10 potentials and edges of a bulk crystal in our DFT code, 2 runs (5 atoms): 5 to 8 s each on 16 vCPUs (AMD EPYC, Intel Xeon).", "HSE06 band edges of a bulk crystal in our DFT code, 2 runs (5 atoms): 6 to 8 s each on 16 vCPUs (AMD EPYC).", "r²SCAN+rVV10 relaxation of a slab in our DFT code, 3 runs (60 to 140 atoms): 39 to 331 s each on 16 vCPUs (Intel Xeon).", "r²SCAN+rVV10 single point of a slab in our DFT code, 3 runs (60 to 140 atoms): 77 to 700 s each on 16 vCPUs (Intel Xeon).", "HSE06 band edges of Bi₂O₂Te, at listed points and over the zone, in our DFT code (5 atoms): 12 s on 16 vCPUs (AMD EPYC).", "HSE06 band edges of Bi₂O₂Te over the zone, without and with spin–orbit coupling, each started from r²SCAN, in our DFT code (5 atoms): 234 s on 16 vCPUs (Intel Xeon).", "HSE06 band edges of CaMg₂As₂, at listed points and over the zone, in our DFT code (5 atoms): 11 s on 16 vCPUs (AMD EPYC)."]}